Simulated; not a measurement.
{"reaction": "Pt(MeCp)(CH3)3 + SiF2 → Pt(SiF2CH3)(MeCp)(CH3)2", "what": "Insertion in the gas: SiF2 inserts into the Pt–CH3 bond.", "abbreviations": {"MeCp": "methylcyclopentadienyl, C6H7"}, "about": "One reaction of two uncharged molecules in the gas. The first is a precursor for atomic layer or chemical vapour deposition, a fragment of one or the product of its earlier exchanges, and the other a co-reactant, etchant, by-product or radical that it may meet. Such reactions run where doses overlap, and are only analogues of those on a surface. The reaction was listed by rule, so the same pair may react faster in another way, and its molecules may never have been made. Each is taken as a monomer, though some, such as BH3 and many of Al's, dimerise. Formulas show which atoms are joined, and no multiple bonds.", "method": {"program": "PySCF 2.15.1, in Gaussian basis sets with density fitting. Elements beyond Kr have scalar-relativistic core potentials, and lighter ones no relativity.", "search": "The learned potential OrbMol-v2 searched each molecule's shapes, conformers and spins. It sought the path from random guesses with the bonds half made, and by drawing the free molecules together, and followed each saddle down on both sides. Isomers of one complex are taken to interconvert freely.", "structures": "The lowest few forms of each molecule and the lowest path's saddles were relaxed in ωB97X-D3(BJ), in def2-TZVP with def2-SVP on C and H. So were that path's intermediates, and the reactants' complex and the deepest one where the potential binds them by over 34 kJ/mol, in one whole spin. That functional also gave the harmonic vibrations (by finite differences), the dipoles, the Mayer bond orders and the Hirshfeld charges, whose free atoms are spherical, spin-restricted Hartree–Fock ones.", "energies": "Single points on those structures in def2-TZVPD, with no counterpoise correction. ωB97M-V is the main method, and each molecule has the spin that is lowest in it. Open shells are unrestricted, and so is a singlet saddle, pair's complex or molecule with a partly filled d shell, where ωB97X-D3(BJ) finds that lower. Those states were tested for stability only in that functional, from which the others start. The d⁰ molecules of Cr, Ru and Os were tested too, unless a doubt says otherwise, but are taken as open shells only where all four functionals prefer that by 8 kJ/mol or more, since exact exchange favours it. Other singlet molecules are restricted and untested. r²SCAN has no exact exchange, and usually puts barriers too low. Spin–orbit coupling is left out, but for the levels of free O, OH and halogen atoms, which are from separate first-order PBE0 runs in our DFT code.", "thermal_terms": "Ideal gases at 1 bar, of rigid rotors with unscaled harmonic vibrations, each in one conformer. The entropy of modes under about 100 cm⁻¹ is damped by Grimme's formula. All the methods share these terms.", "rates": "Transition-state theory from the free reactants over each saddle, with Eckart's tunnelling. That is in series with their meeting, as hard spheres 5 Å across, and with the products' parting, by detailed balance with such a meeting (or for a single product, with its falling apart at kT/h). They're forward rates, in the limit of high pressure, with any complex in a steady state. An error of 10 kJ/mol changes one eightfold at 300 °C. The shared entropies' error can be tenfold too, and isn't in the spread."}, "known_errors": ["Against measurements on small molecules, ωB97M-V missed three of our five marks. Its reaction enthalpies are off by 7 kJ/mol on average (8%) in 27 cases with no transition metal, which passed, and by 20 (24%) in 14 with one, which missed. Its 16 rates of abstraction are off threefold on average, which passed. Its 12 other rates are off twentyfold, and their changes between like cases by 106%, which missed. The worst are its only two of transition metals: Ti(NMe2)4 with NH3 is ten million times too slow, for no known reason, and Fe(CO)4 with H2, which changes spin, 20,000 times too fast. Its 20 activation energies are off by 7 kJ/mol (42%), which missed. In that order CCSD(T), which lacks that Ti case, is off by 6%, 16%, elevenfold, eightfold and 21%. Four more cases have no calculated rate. Nearly all the rates are of silanes and germanes, and none is of Mo, W, Ru, Rh or Ir, nor of an exchange between centres, a silylation, an addition to an oxo or a transfer of O.", "In 47 random cases with a rate, most of them small, a separate search from other random starts gave one over ten times higher in 1 (2%), by 300,000 times, and over ten times lower in 2.", "DFT refines only the potential's lowest saddle for a stage, unless that fails. "], "molecules": {"Pt(MeCp)(CH3)3": {"spin": "singlet", "reacting_bonds": ["Pt–C 2.05 Å, order 0.95"], "charges_e": ["Pt +0.49"], "dipole_D": 1.75, "symmetry_number": 1}, "SiF2": {"spin": "singlet", "dipole_D": 1.09, "symmetry_number": 2}, "Pt(SiF2CH3)(MeCp)(CH3)2": {"spin": "singlet", "reacting_bonds": ["Pt–Si 2.26 Å, order 0.96", "Si–C 1.85 Å, order 1.12"], "charges_e": ["Pt +0.40", "Si +0.36"], "dipole_D": 4.1, "symmetry_number": 1}}, "the_parted_bond_in_the_product": "Pt–C 3.45 Å, order 0.02", "reaction_enthalpy_at_298_K_kJ_mol": {"ωB97M-V": -279.5, "PW6B95-D3(BJ)": -284.0, "PBE0-D3(BJ)": -297.8, "r²SCAN-D4": -304.3, "range": "24.8 kJ/mol, 9% of their mean size", "signs": "agree"}, "of_which_zero_point_kJ_mol": 7.8, "reaction_entropy_at_298_K_J_mol_K": -177.8, "ωB97M-V_reaction_free_energy_at_1_bar_kJ_mol": {"100 °C": -212.9, "200 °C": -195.0, "300 °C": -177.3, "400 °C": -159.7}, "paths": [{"whole_spin": "singlet", "tries": 224, "path": "The lowest that one search found. A lower one may exist.", "another_search": "Those tries were in two searches, and the other's path is 4.0 powers of ten slower at 300 °C in ωB97M-V.", "stages": [{"saddle_between": "the reactants' complex and the product, by descents in DFT", "imaginary_mode_cm-1": "223i", "enthalpy_over_the_free_reactants_at_298_K_kJ_mol": {"ωB97M-V": 118.7, "PBE0-D3(BJ)": 88.3, "r²SCAN-D4": 70.1, "range": "48.6 kJ/mol, 53% of their mean size", "signs": "agree"}, "of_which_zero_point_kJ_mol": 5.2, "entropy_at_298_K_J_mol_K": -191.3, "parting": ["Pt–C 2.21 Å, order 0.67"], "forming": ["Pt–Si 2.46 Å, order 0.74", "Si–C 2.69 Å, order 0.26"], "charge_on_the_first_reactants_atoms_e": 0.15, "structure_Å": "Pt 0.00 0.00 0.00; C -1.94 0.59 0.55; H -1.90 1.18 1.47; H -2.37 1.21 -0.25; H -2.57 -0.29 0.69; C 1.72 0.10 -1.38; H 1.60 0.84 -2.18; H 2.52 0.44 -0.72; H 2.00 -0.87 -1.83; C 0.19 2.06 -0.19; H -0.32 2.57 0.64; H -0.25 2.41 -1.14; H 1.25 2.33 -0.18; C 0.99 -3.27 -0.40; H 1.43 -4.16 0.08; H 1.64 -2.99 -1.24; H 0.00 -3.54 -0.80; C 0.88 -2.16 0.60; C -0.27 -1.76 1.30; H -1.27 -2.19 1.20; C 0.12 -0.62 2.11; H -0.53 -0.13 2.83; C 1.59 -0.63 2.19; H 2.18 0.05 2.80; C 2.05 -1.53 1.28; H 3.09 -1.71 1.00; F -0.59 0.80 -3.36; Si -0.76 -0.41 -2.30; F -0.01 -1.60 -3.11"}]}], "rates": {"°C": [100, 200, 300, 400], "log10_rate_constant_cm3_per_molecule_and_s": {"ωB97M-V": [-33.0, -29.2, -26.8, -25.0], "PBE0-D3(BJ)": [-28.7, -25.9, -24.0, -22.6], "r²SCAN-D4": [-26.2, -23.9, -22.3, -21.2], "range": [6.8, 5.3, 4.5, 3.8]}, "ωB97M-V_log10_chance_per_collision": [-23.5, -19.8, -17.3, -15.6], "ωB97M-V_limited_at_300_°C_by": "a saddle", "ωB97M-V_tunnelling_factor_at_the_highest_saddle": [1.0, 1.0, 1.0, 1.0]}, "doubts": ["A single product has to lose its energy in collisions, so at a reactor's low pressure the rate can be far lower, or the product may fall apart in another way.", "Some of these results are doubtful; see the notes after them."], "notes_on_the_results": {"doubts": ["The singlet saddle didn't converge in PW6B95-D3(BJ).", "Only one of the two searches found the lowest saddle, and it found no other near it. So this pair's saddles are easily missed, and a far lower one may exist."]}, "run_times": ["search over shapes, conformers and spins, with the learned potential OrbMol-v2, 2 runs (26 to 29 atoms): 144 to 216 s each on 16 vCPUs (AMD EPYC).", "ωB97X-D3(BJ) relaxations and vibrations, and single points in four functionals, in PySCF (26 atoms): 2,424 s on 8 vCPUs (Intel Xeon).", "search over shapes, conformers and spins, with the learned potential OrbMol-v2 (3 atoms): 10 s on 4 vCPUs (AMD EPYC).", "ωB97X-D3(BJ) relaxations and vibrations, and single points in four functionals, in PySCF (3 atoms): 40 s on 4 vCPUs (AMD EPYC).", "ωB97X-D3(BJ) relaxations and vibrations, and single points in four functionals, in PySCF (29 atoms): 4,399 s on 16 vCPUs (AMD EPYC).", "search for a reaction's path, with the learned potential OrbMol-v2, 2 runs (29 atoms): 3,539 to 3,678 s each on 16 vCPUs (AMD EPYC).", "ωB97X-D3(BJ) saddle search and vibrations, and single points in four functionals, in PySCF, 2 runs (29 atoms): 4,287 to 17,908 s each on 16 vCPUs (AMD EPYC)."]}